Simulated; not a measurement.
{"series": "Selective deposition: each precursor on a layer of Si(nBu)(OH)₃ [butyltrihydroxysilane] on bare W(110)", "what_changes": "the precursor", "about": "These values are gathered from the members' own records, and the series may have further members that aren't given here. A pair of members is compared in the methods that have both. The methods disagree on it if two put it in opposite orders, each by more than any stated margin, and it's otherwise too close to tell if one is within that margin. Signs are counted likewise. A percentage is null where the mean size is within the margin. Agreement between methods doesn't show that they're right.", "quantities": [{"quantity": "the whole precursor's adsorption energy on the full layer, in eV", "methods_and_checks": ["Plane-wave PAW DFT on slabs in the DFT code. Learned potentials proposed the structures, r²SCAN+rVV10 converged them, and any other method is a single point on those. Energies have no zero-point terms. Each member has the fastest of its searched reactions, by transition-state theory at 250 °C and 10 Pa, so the sort can change along the series. A product can fall back until its by-product leaves, or until a further step uses it up, which is assumed to take a second. An H atom that splits off an arriving molecule on a metal is assumed not to return. The layer is one packing in a small periodic cell, on an ideal slab, and a missing molecule repeats in every cell. A real layer has a range of gaps, and boundaries and dirt, and can spread aside to make room. A co-reactant can also change it, as by hydrolysing a silane's remaining ligands. So these numbers don't say whether a real film grows. No barrier in a layer has been checked against a measurement. Forty cases on layers were searched again, from another seed and with twice the effort. In r²SCAN+rVV10, 76 bound states moved by 0.06 eV on average (5% of the binding), and three were lower by 0.2 to 0.9 eV. 126 reactions' tops moved by 0.15 eV (13% of their mean distance from the gas's level): 12 were lower by 0.2 to 1.3 eV, and 14 higher by 0.2 to 1.0. So the fastest rate at 250 °C moved over a hundredfold on 17 of 75 faces. Both searches share their potentials and their rules for sites, and can miss the same path. These are calculated steps on ideal slabs, and no forecast of whether or where a film grows, even where the methods agree. A rule that we built on such steps called 22 of 50 published cases of selective deposition rightly (44%), where always saying “no selectivity” gets 25."], "members": [{"member": "Hf(NMe₂)₄ [tetrakis(dimethylamido)hafnium]", "r²SCAN+rVV10": -0.58, "rev-vdW-DF2": -0.49, "optB88-vdW": -0.77}, {"member": "HfCl₄ [hafnium tetrachloride]", "r²SCAN+rVV10": -0.38, "rev-vdW-DF2": -0.35, "optB88-vdW": -0.54}, {"member": "MoCl₅ [molybdenum pentachloride]", "note": "It's held by a transfer of charge, with no bond, and so this depends on its coverage.", "r²SCAN+rVV10": -1.87, "rev-vdW-DF2": -1.58, "optB88-vdW": -1.82}]}, {"quantity": "the energy of the fastest reaction's top on the full layer, from the reactants, in eV"}, {"quantity": "the whole precursor's adsorption energy on the layer with one molecule missing, in eV", "methods_and_checks": ["Plane-wave PAW DFT on slabs in the DFT code. Learned potentials proposed the structures, r²SCAN+rVV10 converged them, and any other method is a single point on those. Energies have no zero-point terms. Each member has the fastest of its searched reactions, by transition-state theory at 250 °C and 10 Pa, so the sort can change along the series. A product can fall back until its by-product leaves, or until a further step uses it up, which is assumed to take a second. An H atom that splits off an arriving molecule on a metal is assumed not to return. The layer is one packing in a small periodic cell, on an ideal slab, and a missing molecule repeats in every cell. A real layer has a range of gaps, and boundaries and dirt, and can spread aside to make room. A co-reactant can also change it, as by hydrolysing a silane's remaining ligands. So these numbers don't say whether a real film grows. No barrier in a layer has been checked against a measurement. Forty cases on layers were searched again, from another seed and with twice the effort. In r²SCAN+rVV10, 76 bound states moved by 0.06 eV on average (5% of the binding), and three were lower by 0.2 to 0.9 eV. 126 reactions' tops moved by 0.15 eV (13% of their mean distance from the gas's level): 12 were lower by 0.2 to 1.3 eV, and 14 higher by 0.2 to 1.0. So the fastest rate at 250 °C moved over a hundredfold on 17 of 75 faces. Both searches share their potentials and their rules for sites, and can miss the same path. These are calculated steps on ideal slabs, and no forecast of whether or where a film grows, even where the methods agree. A rule that we built on such steps called 22 of 50 published cases of selective deposition rightly (44%), where always saying “no selectivity” gets 25."], "members": [{"member": "Hf(NMe₂)₄ [tetrakis(dimethylamido)hafnium]", "r²SCAN+rVV10": -0.61, "rev-vdW-DF2": -0.54, "optB88-vdW": -0.83}, {"member": "HfCl₄ [hafnium tetrachloride]", "r²SCAN+rVV10": -0.4, "rev-vdW-DF2": -0.32, "optB88-vdW": -0.54}, {"member": "MoCl₅ [molybdenum pentachloride]", "note": "It's held by a transfer of charge, with no bond, and so this depends on its coverage.", "r²SCAN+rVV10": -2.73, "rev-vdW-DF2": -2.09, "optB88-vdW": -2.48}]}, {"quantity": "the energy of the fastest reaction's top on the layer with one molecule missing, from the reactants, in eV"}]}